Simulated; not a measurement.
{"property": "nucleation of a metal on a surface: a small cluster, flat against heaped", "metal": "Pd", "atoms": 5, "substrate": "monolayer MoTe₂", "series": ["Pd clusters on monolayer MoTe₂, by the number of atoms", "Clusters of 5 atoms on monolayer MoTe₂, by the metal", "Clusters of 5 Pd atoms, by the substrate"], "slab": "It's one free-standing layer. Its cell has 48 atoms.", "method": "Plane-wave PAW DFT, with a dipole correction, a 2×2 k-mesh and 0.03 eV of Gaussian smearing, from which the energies are extrapolated to none. r²SCAN+rVV10 (cutoff 450 eV) chose the structures. PBEsol (420 eV) and rev-vdW-DF2 (420 eV) relaxed those again wherever they give a value, with no wider search. Each of these has its own lattice constant. In the DFT code each final energy had a search for lower electronic states with collinear spins, which doesn't try every magnetic order. There is no spin–orbit, zero-point or thermal term, and no vibrations were calculated. The free atom is in each method's lowest state, which needn't be the real atom's.", "search": "The learned potentials PET-MAD-S v1.6.0 and PET-OMat-S v1.0.0 (with D3) and a third one relaxed 470 random, grown and altered starts, and any that split or came within 4.3 Å of its periodic image was dropped. r²SCAN+rVV10 at 450 eV on a 1×1 k-mesh shifted off Γ began to relax 22 of their low structures, and went on with 8, of which 3 had the full settings. A potential also chose some of the relaxations' steps, but every structure here ends on DFT's own forces (at most 0.06 eV/Å, or 0.08 in the other relaxed methods).", "definitions": "A cluster is heaped if an atom sits on top of others, or stands over 1.2 Å above one and clearly further from the slab, so an upright one counts. Any other is called flat, and can be tilted, puckered or even three-dimensional. Either may be a saddle. One under which a bond of the slab has parted counts apart, as reacted. Reactions, alloying and defects weren't searched for. But for their difference, the energies are of the lower of flat and heaped, and a positive binding is a gain.", "known_errors": "This method missed our own marks against measurements. In r²SCAN+rVV10, dimers' binding on metals had a median error of 47% (0.09 eV; always guessing the measured median gives 34%), too strong in 6 of 14, with the right sign in 10 of 11 changes over 0.1 eV. Lone atoms' binding, nearly all on metals, had a median error of 26% (0.53 eV; always guessing the measured median gives 15%), too strong in 21 of 26, with the right sign in 48 of 62 changes over 0.1 eV. Whether the flat cluster of six is the lower gave the observed wetting in 50 of 59 pairs, and wrongly said 'wets' in 9 and 'does not wet' in 0, while guessing that metals alone are wetted gets 50. No nitride, silica or passivated face was among these. A search of twice the effort from another seed, on 25 random pairs of this sort, ended over 0.1 eV lower for 8 of 129 structures and as much higher for 1 (by at most 1.2 eV, or 11% of that one's binding against free atoms). It found 6 forms that the first hadn't, and missed 3. With a denser mesh (and a metal one layer thicker) or a wider sheet, the binding per atom of 12 clusters of four against free atoms moved by at most 0.09 eV (2%). Heaped less flat moved by at most 0.11 eV (10% of its mean size), but for one case whose new search missed the lowest heap, by 2.0 eV.", "doubts": ["Bulk Pd is magnetic in r²SCAN+rVV10, which the real metal isn't.", "Some of these results are doubtful; see the notes after them."], "energies_eV": {"heaped less flat, for the whole cluster (positive if flat is lower)": {"r²SCAN+rVV10": -0.07, "PBEsol": 0.01, "rev-vdW-DF2": -0.08}, "binding per atom, against lone adatoms": {"r²SCAN+rVV10": 0.21, "PBEsol": 0.19, "rev-vdW-DF2": 0.22}, "binding of the last atom, against a lone adatom": {"r²SCAN+rVV10": 0.41, "PBEsol": 0.3, "rev-vdW-DF2": 0.37}, "energy per atom over the bulk metal": {"r²SCAN+rVV10": 1.36, "PBEsol": 1.3, "rev-vdW-DF2": 1.28}, "binding per atom, against free atoms": {"r²SCAN+rVV10": 3.07, "PBEsol": 3.14, "rev-vdW-DF2": 2.74}, "binding against two clusters, of 3 and 2 atoms": {"r²SCAN+rVV10": 0.9, "PBEsol": 0.74, "rev-vdW-DF2": 0.83}}, "agreement_on_the_sign": {"heaped less flat, for the whole cluster (positive if flat is lower)": "too close to tell, as a value is within 0.05 eV of zero", "binding per atom, against lone adatoms": "all 3 methods agree"}, "structures_in_r²SCAN+rVV10": {"surface_cell_ang": [[14.16, 0.0], [7.08, 12.26]], "flat": {"shape": "planar", "raised_atoms": 0, "distances_between_neighbours_ang": [2.67, 2.69, 2.7, 2.72, 2.77, 3.31], "each_atom's_nearest_in_the_slab_ang": ["Te 2.54, Te 2.55, Te 2.60", "Te 2.55, Te 2.57, Te 2.61", "Te 2.64, Te 2.73", "Te 2.60, Te 2.69", "Te 2.66, Te 2.70, Te 2.72"], "heights_over_the_clean_slab's_highest_atom_but_H_ang": [1.41, 1.42, 2.0, 1.94, 1.76], "largest_move_of_a_slab_atom_but_H_ang": 0.18, "bader_charge_e": -0.75, "atoms'_Hirshfeld_moments_muB": [0.0, 0.0, 0.0, 0.0, 0.0], "moment_of_the_cell_muB": 0.0, "highest_filled_and_lowest_empty_level_on_the_mesh_from_the_vacuum_eV": [-4.74, -3.83], "binding_within_the_cluster_lifted_off_and_frozen_eV": 7.25, "binding_of_that_frozen_cluster_to_the_slab_eV": 8.06, "distance_to_its_periodic_image_ang": 8.9, "atoms_from_its_middle_ang": ["Pd 2.81 1.62 -0.30", "Pd -0.74 1.67 -0.29", "Pd 0.95 -0.35 0.30", "Pd -2.36 -0.44 0.24", "Pd -0.66 -2.50 0.05"], "nearest_slab_atoms_ang": ["Te 2.83 -0.53 -1.66", "Te 1.06 2.87 -1.65", "Te -2.61 2.79 -1.65", "Te -0.70 -0.47 -1.76", "Te 4.72 2.76 -1.63", "Te 1.07 -3.49 -1.71", "Te -4.23 -0.36 -1.69", "Te -2.47 -3.45 -1.71", "Mo 2.85 1.66 -3.39", "Mo -0.74 1.72 -3.42"]}, "heaped": {"shape": "three-dimensional", "raised_atoms": 1, "distances_between_neighbours_ang": [2.59, 2.59, 2.66, 2.74, 2.74, 2.89], "each_atom's_nearest_in_the_slab_ang": ["Te 2.55, Te 2.57, Te 2.57", "Te 3.73", "Te 2.55, Te 2.57, Te 2.57", "Te 2.52", "Te 2.54, Te 2.54, Te 2.60"], "heights_over_the_clean_slab's_highest_atom_but_H_ang": [1.38, 3.02, 1.38, 2.29, 1.43], "largest_move_of_a_slab_atom_but_H_ang": 0.19, "bader_charge_e": -0.77, "atoms'_Hirshfeld_moments_muB": [0.0, 0.0, 0.0, 0.0, 0.0], "moment_of_the_cell_muB": 0.0, "highest_filled_and_lowest_empty_level_on_the_mesh_from_the_vacuum_eV": [-4.62, -3.86], "binding_within_the_cluster_lifted_off_and_frozen_eV": 8.49, "binding_of_that_frozen_cluster_to_the_slab_eV": 6.88, "distance_to_its_periodic_image_ang": 10.2, "atoms_from_its_middle_ang": ["Pd 1.78 0.42 -0.52", "Pd 0.00 -0.50 1.12", "Pd -1.78 0.42 -0.52", "Pd 0.00 2.29 0.39", "Pd 0.00 -2.63 -0.47"], "nearest_slab_atoms_ang": ["Te 0.00 1.54 -2.01", "Te -1.92 -1.74 -1.87", "Te 1.92 -1.74 -1.87", "Te 3.70 1.50 -1.85", "Te -3.70 1.50 -1.85", "Te 0.00 -4.85 -1.83", "Mo 1.87 0.39 -3.63", "Mo -1.87 0.39 -3.63", "Mo 0.00 -2.71 -3.61"]}}, "lone_adatom": {"binding_against_the_free_atom_eV": {"r²SCAN+rVV10": 2.87, "PBEsol": 2.95, "rev-vdW-DF2": 2.52}, "in_r²SCAN+rVV10": {"each_atom's_nearest_in_the_slab_ang": ["Te 2.54, Te 2.54, Te 2.54"], "heights_over_the_clean_slab's_highest_atom_but_H_ang": [1.3], "largest_move_of_a_slab_atom_but_H_ang": 0.18, "bader_charge_e": -0.18, "atoms'_Hirshfeld_moments_muB": [0.0], "moment_of_the_cell_muB": 0.0, "highest_filled_and_lowest_empty_level_on_the_mesh_from_the_vacuum_eV": [-5.05, -3.69]}}, "free_atom's_unpaired_electrons": {"r²SCAN+rVV10": 0.0, "PBEsol": 0.0, "rev-vdW-DF2": 0.0, "HSE06+D3(BJ)": 0.0}, "bulk_metal_cohesive_energy_eV": {"r²SCAN+rVV10": 4.44, "PBEsol": 4.44, "rev-vdW-DF2": 4.02}, "clean_slab_in_r²SCAN+rVV10": {"band_edges_from_the_vacuum_on_a_3x3_mesh_through_Gamma_eV": [-5.07, -3.9]}, "other_runs": "Those of the lone adatom, the clean slab and the other references are in this pair's record of two atoms, and each smaller cluster's in its own.", "notes_on_the_results": {"doubts": ["With 3 and 4 Pd a reacted structure lies lower in r²SCAN+rVV10, so the intact ones that the energies use are only metastable."]}, "run_times": ["relaxations with a learned potential, and not DFT, 5 runs (53 atoms): 1 to 33 s each on one shared H100.", "search for a cluster's structures on the learned potential PET-MAD-S v1.6.0 (53 atoms): 260 s on 8 vCPUs (AMD EPYC).", "search for a cluster's structures on the learned potential PET-OMat-S v1.0.0 (53 atoms): 181 s on 8 vCPUs (AMD EPYC).", "r²SCAN+rVV10 points of a first look at a cluster, in the DFT code, 9 runs (53 atoms): 12 to 15 s each on one H100.", "r²SCAN+rVV10 points of a first look at a cluster (first steps chosen on PET-MAD-S v1.6.0, corrected to them), in the DFT code, 7 runs (53 atoms): 19 to 27 s each on one H100.", "r²SCAN+rVV10 points of a first look at a cluster (first steps chosen on PET-OMat-S v1.0.0, corrected to them), in the DFT code, 6 runs (53 atoms): 18 to 35 s each on one H100.", "r²SCAN+rVV10 points that relax a cluster (first steps chosen on PET-MAD-S v1.6.0, corrected to them), in the DFT code (53 atoms): 16 s on one H100.", "r²SCAN+rVV10 points that relax a cluster (first steps chosen on PET-OMat-S v1.0.0, corrected to them), in the DFT code, 2 runs (53 atoms): 14 to 17 s each on one H100.", "r²SCAN+rVV10 points that relax a cluster, in the DFT code, 4 runs (53 atoms): 10 to 20 s each on one H100.", "r²SCAN+rVV10 points that relax a cluster, with the search for lower states (first steps chosen on PET-MAD-S v1.6.0, corrected to them), in the DFT code (53 atoms): 31 s on one H100.", "r²SCAN+rVV10 points that relax a cluster, with the search for lower states, in the DFT code, 2 runs (53 atoms): 26 to 31 s each on one H100.", "PBEsol points that relax a cluster, with the search for lower states (first steps chosen on PET-MAD-S v1.6.0, corrected to them), in the DFT code (53 atoms): 28 s on one H100.", "rev-vdW-DF2 points that relax a cluster, with the search for lower states (first steps chosen on PET-MAD-S v1.6.0, corrected to them), in the DFT code (53 atoms): 26 s on one H100.", "r²SCAN+rVV10 single points of a cluster lifted off its slab, with the search for lower states, in the DFT code, 2 runs (5 atoms): 11 to 15 s each on one H100.", "PBEsol points that relax a cluster, with the search for lower states, in the DFT code (53 atoms): 17 s on one H100.", "rev-vdW-DF2 points that relax a cluster, with the search for lower states, in the DFT code (53 atoms): 21 s on one H100."]}